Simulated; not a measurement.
{"material": "R3m BaTiO₃(11-20) on F-43m GaN(110)", "family": "junctions of semiconductors and insulators", "design": {"substrate": "GaN F-43m", "film": "BaTiO3 R3m", "fit": 1}, "method": "One abrupt interface between two stoichiometric slabs in vacuum, at 0 K, with the film strained to the substrate. Indices are on the axes of each space group's standard setting. Each crystal was relaxed beforehand in r²SCAN+rVV10 in VASP. The learned potential PET-MAD ranked its faces and endings, and with D3 chose the arrangement, and but for magnetic metals and some other magnets set the film's thinning and inner displacements and each slab's far face, which DFT holds as they are. r²SCAN+rVV10 in our DFT code (PAW, 480 eV, dipole correction) relaxed up to 6 Å on each side of the interface, and the same atoms of each slab alone, for up to three pairs of endings. The values are those of the pair with the highest work of separation less the cost of its two cuts, which is the potential's less what the bare slabs gain in DFT. Band edges are those of the unstrained bulk crystals in HSE06, plus any spin–orbit shift from r²SCAN in VASP, lined up by the atoms' potentials in each slab's middle, and followed to the interface along any field there.", "check_against_measurements": {"summary": "The valence offsets were compared with published measurements on 103 pairs, whatever face was measured, and the conduction offsets on 40, many of them derived from measured gaps. They were 0.91 and 0.93 eV off (root mean square). Half of the valence offsets were within 0.38 eV, but 19 missed by over 1 eV, and the worst by 3.9 eV. Sorted afterwards, those with a face that is said to be made neutral by a partly filled plane, or with a warning of a field, did no better than predicting no change, and those with a gap of over 6 eV were about 1.2 eV off. The work and the dipole are unchecked. About a fifth of the library was added after this comparison: most of its magnets, ordered alloys and semimetals, every crystal of over 24 atoms, and those with Pr, Nd or a noble gas.", "properties": {"valence offset": {"bar": "missed, with a mean error in a change of 0.92 eV, against a bar of 0.35 and 1.76 for predicting no change", "least_change_taken_as_resolved": "0.95 eV"}, "conduction offset": {"bar": "missed, with a mean error in a change of 0.70 eV, against a bar of 0.35 and 1.42 for predicting no change", "least_change_taken_as_resolved": "0.95 eV"}}}, "known_limit": "Our DFT code often warns that a k-mesh, which is shifted off Γ, lacks the crystal's symmetry. For 107 bulk crystals with that warning, the HSE06 gaps were within 0.1 eV of VASP's. Its effect on the slabs is untested.", "warnings": ["Nothing tests how far the two crystals would react in time, or whether this interface could be grown. Other faces, endings or oxygen contents can give very different values."], "caution": "Some of these results are doubtful; see the notes after them.", "substrate": {"formula": "GaN", "space_group": "F-43m", "lattice_lengths_A": [4.497, 4.497, 4.497], "face": "(110)", "cells_in_the_ending": 1, "outer_planes_before_relaxing": "GaN, GaN at 1.6 Å", "on_the_relaxed_bare_face": "each element's outermost atom lies at a depth of 0.0 Å for N and 0.2 Å for Ga", "hse06_gap_eV": 3.0, "r2scan_rvv10_gap_without_spin_orbit_coupling_eV": 2.14, "spin_orbit_coupling_included": true, "bare_ionisation_energy_eV": 6.66, "bare_electron_affinity_eV": 3.66}, "film": {"formula": "BaTiO3", "space_group": "R3m", "lattice_lengths_A": [5.654, 5.654, 6.944], "face": "(11-20)", "cells_in_the_ending": 1, "outer_planes_before_relaxing": "O, BaTiO at 1.4 Å, O₂ at 2.8 Å (the cut goes through a plane of O₂, and leaves it partly filled, with O)", "on_the_relaxed_bare_face": "each element's outermost atom lies at a depth of 0.0 Å for O, 1.1 Å for Ba and 1.3 Å for Ti", "note": "The lattice lengths are the unstrained crystal's, and the bare levels the strained film's.", "hse06_gap_eV": 3.67, "r2scan_rvv10_gap_without_spin_orbit_coupling_eV": 2.6, "spin_orbit_coupling_included": true, "bare_ionisation_energy_eV": 7.34, "bare_electron_affinity_eV": 3.67}, "fit": "2 cells of BaTiO₃(11-20) on 3 of GaN(110), with [1-102] along [1-1-2], in 42.9 Å² and 142 atoms; the film is strained by −2.6% and −2.9% in the plane and +1.7% along its normal", "values": {"valence_offset_eV": -2.01, "conduction_offset_eV": -1.35, "work_of_separation_J_per_m2": 1.28, "shortest_distance_across_A": 1.92, "interface_dipole_eV": -1.33, "alignment": "staggered (type II), with the lower conduction edge in BaTiO₃ and the higher valence edge in GaN"}, "standard_errors": {}, "definitions": {"valence_offset_eV": "The film's valence edge less the substrate's.", "conduction_offset_eV": "The film's conduction edge less the substrate's.", "work_of_separation_J_per_m2": "The energy to part the interface into two relaxed slabs, with the film still strained.", "shortest_distance_across_A": "The shortest distance between an atom of the substrate and one of the film.", "interface_dipole_eV": "How far joining raises the film's levels against the substrate's, from where a common vacuum level puts them."}, "search": ["the learned potential PET-MAD, with D3's dispersion, relaxed 32 placings, and has a work of separation of 1.30 J/m² for this one", "GaN ends, before relaxing and in one cell of its face, in GaN, GaN at 1.6 Å", "BaTiO₃ ends, before relaxing and in one cell of its face, in O, BaTiO at 1.4 Å, O₂ at 2.8 Å (the cut goes through a plane of O₂, and leaves it partly filled, with O)"], "other_endings": [], "bonding": "shortest distance across 1.92 Å (O–Ga, the film's atom first); contacts within 1.17 times their covalent radii and 0.7 Å of both atoms' shortest: O–Ga 4.7 per nm² at 1.92–1.93 Å, Ba–N 4.7 per nm² at 2.76–2.95 Å, Ba–Ga 2.3 per nm² at 3.25 Å", "structure": {"cell_A": [[3.18, 4.497, 0.0], [-6.359, 4.497, 0.0], [0.0, 0.0, 51.84]], "symbols": "Ga N Ga N Ga N Ga N Ga N Ga N Ga N Ga N Ga N Ga N Ga N Ga N Ga N Ga N Ga N Ga N Ga N Ga N Ga N Ga N Ga N Ga N Ga N Ga N Ga N Ga N Ga N Ga N Ga N Ga N Ga N Ga N Ga N Ga N Ga N Ga N O Ba Ti O O O Ba Ti O O O Ba Ti O O O Ba Ti O O O Ba Ti O O O Ba Ti O O O Ba Ti O O O Ba Ti O O O Ba Ti O O O Ba Ti O O O Ba Ti O O O Ba Ti O O O Ba Ti O O O Ba Ti O O", "substrate_atoms": 72, "positions_from_the_learned_potential_A": [[-1.59, 6.96, 6.79], [-3.18, 3.36, 6.56], [-3.18, 4.51, 8.12], [-1.59, 5.61, 8.16], [-1.59, 6.75, 9.77], [-3.18, 7.88, 9.74], [-3.18, 4.5, 11.34], [-1.59, 5.62, 11.34], [-1.59, 6.74, 12.93], [-3.18, 7.87, 12.93], [-0.0, 4.5, 14.52], [-1.59, 5.62, 14.52], [-1.59, 6.74, 16.11], [-3.18, 3.37, 16.11], [-3.18, 4.5, 17.7], [-1.59, 5.62, 17.7], [-1.58, 6.74, 19.3], [-3.18, 7.85, 19.25], [-3.17, 4.51, 20.88], [-1.58, 5.64, 20.89], [-1.54, 6.76, 22.54], [-3.2, 7.79, 22.38], [-3.15, 4.72, 23.96], [-1.52, 5.69, 24.13], [1.59, 2.47, 6.79], [-3.18, 7.86, 6.56], [0.0, 0.02, 8.12], [-4.77, 5.61, 8.16], [1.59, 2.26, 9.77], [0.0, 3.38, 9.74], [0.0, 0.0, 11.34], [-4.77, 5.62, 11.34], [1.59, 2.25, 12.93], [0.0, 3.37, 12.93], [-3.18, 4.5, 14.52], [-4.77, 5.62, 14.52], [1.59, 2.25, 16.11], [-3.18, 7.87, 16.11], [0.0, 0.0, 17.7], [-4.77, 5.62, 17.7], [1.58, 2.24, 19.28], [-0.0, 3.37, 19.28], [-3.19, 8.98, 20.8], [-4.79, 5.61, 20.84], [1.54, 2.23, 22.46], [-0.03, 3.36, 22.43], [-0.06, 0.18, 23.65], [-4.83, 5.54, 23.95], [-1.59, 2.47, 6.79], [0.0, 3.36, 6.56], [0.0, 4.51, 8.12], [1.59, 5.61, 8.16], [-1.59, 2.26, 9.77], [-3.18, 3.38, 9.74], [-0.0, 4.5, 11.34], [-1.59, 1.12, 11.34], [-1.59, 2.25, 12.93], [-3.18, 3.37, 12.93], [3.18, 4.5, 14.52], [1.59, 5.62, 14.52], [-1.59, 2.25, 16.11], [-0.0, 3.37, 16.11], [-0.0, 4.5, 17.7], [-1.59, 1.12, 17.7], [-1.59, 2.25, 19.29], [-3.18, 3.38, 19.29], [-0.01, 4.5, 20.87], [1.59, 5.62, 20.87], [-1.61, 2.26, 22.5], [-3.15, 3.41, 22.49], [-0.02, 4.51, 24.0], [1.57, 5.57, 24.06], [-3.06, 4.68, 45.28], [-5.45, 4.68, 44.23], [-2.38, 5.65, 44.0], [-3.77, 7.05, 44.11], [-3.04, 4.71, 42.6], [-1.41, 7.01, 42.68], [-3.86, 6.93, 41.18], [-3.89, 3.55, 41.22], [-5.44, 4.67, 41.21], [-1.48, 6.92, 39.75], [-3.07, 4.67, 39.82], [-5.42, 4.73, 38.34], [-2.21, 5.91, 38.34], [-3.85, 6.91, 38.35], [-3.06, 4.67, 36.88], [-1.48, 6.92, 36.94], [-3.83, 6.98, 35.47], [-3.8, 3.67, 35.47], [-5.44, 4.66, 35.47], [-1.48, 6.92, 34.0], [-3.07, 4.67, 34.07], [-5.42, 4.73, 32.59], [-2.21, 5.91, 32.59], [-3.85, 6.91, 32.6], [-3.04, 4.7, 31.17], [-1.45, 6.95, 31.16], [-3.81, 6.94, 29.78], [-3.83, 3.56, 29.68], [-5.45, 4.72, 29.74], [-1.42, 7.09, 28.25], [-3.05, 4.82, 28.39], [-5.41, 4.72, 26.79], [-2.28, 5.63, 26.92], [-3.75, 7.02, 26.78], [-3.14, 4.36, 25.84], [0.12, 2.43, 45.28], [-2.27, 2.43, 44.23], [0.8, 3.4, 44.0], [-0.59, 4.8, 44.11], [0.14, 2.46, 42.6], [1.77, 4.76, 42.68], [-0.68, 4.69, 41.18], [-0.71, 1.3, 41.22], [-2.26, 2.42, 41.21], [1.7, 4.67, 39.75], [0.11, 2.42, 39.82], [-2.24, 2.48, 38.34], [0.97, 3.67, 38.34], [-0.67, 4.66, 38.35], [0.11, 2.42, 36.88], [1.7, 4.67, 36.94], [-0.65, 4.73, 35.47], [-0.62, 1.42, 35.47], [-2.26, 2.41, 35.47], [1.7, 4.67, 34.0], [0.11, 2.42, 34.07], [-2.24, 2.48, 32.59], [0.97, 3.67, 32.59], [-0.67, 4.66, 32.6], [0.13, 2.45, 31.11], [1.72, 4.7, 31.15], [-0.67, 4.72, 29.76], [-0.65, 1.33, 29.78], [-2.23, 2.45, 29.7], [1.77, 4.72, 28.25], [0.15, 2.39, 28.23], [-2.11, 2.28, 26.52], [0.98, 3.47, 27.04], [-0.67, 4.84, 27.08], [0.27, 3.25, 25.42]], "relaxed_positions_A": [[-1.59, 6.96, 6.79], [-3.18, 3.36, 6.56], [-3.18, 4.51, 8.12], [-1.59, 5.61, 8.16], [-1.59, 6.75, 9.77], [-3.18, 7.88, 9.74], [-3.18, 4.5, 11.34], [-1.59, 5.62, 11.34], [-1.59, 6.74, 12.93], [-3.18, 7.87, 12.93], [0.0, 4.5, 14.52], [-1.59, 5.62, 14.52], [-1.59, 6.74, 16.11], [-3.18, 3.37, 16.11], [-3.18, 4.5, 17.7], [-1.59, 5.62, 17.7], [-1.58, 6.74, 19.3], [-3.18, 7.85, 19.26], [-3.17, 4.52, 20.88], [-1.58, 5.65, 20.9], [-1.54, 6.77, 22.54], [-3.19, 7.8, 22.39], [-3.15, 4.73, 23.96], [-1.52, 5.71, 24.15], [1.59, 2.47, 6.79], [-3.18, 7.86, 6.56], [0.0, 0.02, 8.12], [-4.77, 5.61, 8.16], [1.59, 2.26, 9.77], [0.0, 3.38, 9.74], [0.0, 0.0, 11.34], [-4.77, 5.62, 11.34], [1.59, 2.25, 12.93], [0.0, 3.37, 12.93], [-3.18, 4.5, 14.52], [-4.77, 5.62, 14.52], [1.59, 2.25, 16.11], [-3.18, 7.87, 16.11], [0.0, 0.0, 17.7], [-4.77, 5.62, 17.7], [1.58, 2.24, 19.28], [-0.0, 3.37, 19.28], [-3.19, 8.98, 20.8], [-4.78, 5.61, 20.85], [1.55, 2.24, 22.46], [-0.02, 3.37, 22.44], [-0.05, 0.19, 23.64], [-4.83, 5.56, 23.98], [-1.59, 2.47, 6.79], [0.0, 3.36, 6.56], [0.0, 4.51, 8.12], [1.59, 5.61, 8.16], [-1.59, 2.26, 9.77], [-3.18, 3.38, 9.74], [0.0, 4.5, 11.34], [-1.59, 1.12, 11.34], [-1.59, 2.25, 12.93], [-3.18, 3.37, 12.93], [3.18, 4.5, 14.52], [1.59, 5.62, 14.52], [-1.59, 2.25, 16.11], [0.0, 3.37, 16.11], [0.0, 4.5, 17.7], [-1.59, 1.12, 17.7], [-1.59, 2.25, 19.29], [-3.18, 3.38, 19.3], [-0.01, 4.5, 20.87], [1.59, 5.62, 20.89], [-1.61, 2.26, 22.51], [-3.15, 3.42, 22.51], [-0.02, 4.52, 24.0], [1.57, 5.58, 24.09], [-3.07, 4.68, 45.27], [-5.45, 4.68, 44.22], [-2.38, 5.65, 43.98], [-3.77, 7.05, 44.1], [-3.04, 4.71, 42.59], [-1.41, 7.01, 42.67], [-3.86, 6.94, 41.17], [-3.89, 3.55, 41.21], [-5.45, 4.67, 41.2], [-1.48, 6.92, 39.74], [-3.07, 4.67, 39.81], [-5.42, 4.73, 38.33], [-2.22, 5.92, 38.33], [-3.86, 6.91, 38.34], [-3.07, 4.67, 36.87], [-1.48, 6.92, 36.93], [-3.83, 6.98, 35.46], [-3.81, 3.67, 35.46], [-5.45, 4.66, 35.46], [-1.48, 6.92, 33.99], [-3.07, 4.67, 34.06], [-5.42, 4.73, 32.58], [-2.22, 5.92, 32.58], [-3.86, 6.91, 32.59], [-3.04, 4.7, 31.18], [-1.45, 6.95, 31.15], [-3.8, 6.95, 29.77], [-3.82, 3.56, 29.66], [-5.45, 4.73, 29.75], [-1.42, 7.1, 28.24], [-3.05, 4.82, 28.4], [-5.42, 4.73, 26.74], [-2.28, 5.63, 26.91], [-3.76, 7.02, 26.8], [-3.14, 4.36, 25.85], [0.11, 2.43, 45.27], [-2.27, 2.44, 44.22], [0.8, 3.41, 43.98], [-0.59, 4.81, 44.1], [0.14, 2.46, 42.59], [1.77, 4.77, 42.67], [-0.68, 4.69, 41.17], [-0.71, 1.3, 41.21], [-2.27, 2.43, 41.2], [1.7, 4.67, 39.74], [0.11, 2.42, 39.81], [-2.24, 2.48, 38.33], [0.96, 3.67, 38.33], [-0.68, 4.66, 38.34], [0.11, 2.42, 36.87], [1.7, 4.67, 36.93], [-0.65, 4.73, 35.46], [-0.63, 1.42, 35.46], [-2.27, 2.41, 35.46], [1.7, 4.67, 33.99], [0.11, 2.42, 34.06], [-2.24, 2.48, 32.58], [0.96, 3.67, 32.58], [-0.68, 4.66, 32.59], [0.13, 2.46, 31.11], [1.71, 4.7, 31.15], [-0.67, 4.72, 29.75], [-0.64, 1.33, 29.76], [-2.24, 2.46, 29.7], [1.77, 4.73, 28.26], [0.14, 2.39, 28.23], [-2.11, 2.29, 26.52], [0.97, 3.48, 27.03], [-0.67, 4.84, 27.09], [0.26, 3.25, 25.42]], "largest_force_eV_per_A": 0.076}, "notes_on_the_results": {"warnings": ["The slab of BaTiO₃ carries a field, by which its levels are put 0.29 eV lower at the interface than in its middle. The values are less sure for that.", "BaTiO₃'s bare levels, and so the dipole, are those of its partly filled plane, and may be far from a real surface's. So may the line-up, where the crystals hardly bond."]}, "run_times": ["structure search with the learned potential PET-MAD and D3 (142 atoms): 403 s on 16 vCPUs (AMD EPYC).", "r²SCAN+rVV10 potentials and edges of a bulk crystal in our DFT code, 2 runs (2 to 5 atoms): 6 to 8 s each on 16 vCPUs (AMD EPYC, Intel Xeon).", "HSE06 band edges of a bulk crystal in our DFT code, 2 runs (2 to 5 atoms): 4 to 6 s each on 16 vCPUs (AMD EPYC).", "r²SCAN+rVV10 relaxation of a slab in our DFT code, 3 runs (70 to 142 atoms): 48 to 296 s each on 16 vCPUs (AMD EPYC).", "r²SCAN+rVV10 single point of a slab in our DFT code, 3 runs (70 to 142 atoms): 33 to 154 s each on 16 vCPUs (AMD EPYC)."]}